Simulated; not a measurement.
{"film": "amorphous In–Si oxide (In:Si = 14:1)", "defect": "an oxygen vacancy", "series": "Oxygen vacancies in amorphous In–Si oxide (In:Si = 14:1), from site to site", "method": "Plane-wave PAW DFT in our DFT code, at the one k-point (¼, ¼, ¼) and at the film's own fixed lattice. r²SCAN found the structures, with the middle of a smooth cutoff at 330 eV in the searches and then at 540 eV. HSE06, DD-PBE0 and HISS are single points at those structures, at 510 eV. DD-PBE0 has 1/ε∞ = 0.252 of exact exchange, by the film's calculated ε∞, and HISS is a double range-separated hybrid. An even number of electrons was relaxed without spin, and then tested for a lower magnetic state in r²SCAN, but in the hybrids only at saddles with a narrow gap. \"HSE06, relaxed\" is no single point, but has each structure converged again in HSE06. At each charge DFT relaxed starting structures about the site, and for a full shell that stayed there a learned potential proposed more. The lowest form at the site was taken, which needn't be the lowest in the cell. Where hops were searched, it then settled, step by step, into any lower minimum that it reaches with its electrons kept, either over less than 0.2 eV or, if that minimum is no hop away, by a way no higher than its lowest hop. Values are for the settled form unless they say otherwise. A vacancy lies at that O site of the perfect film which is left over when all O are matched to those by the least movement, so it can move while trapped electrons stay on some of the same metals. An ionised one often settles at another site, and its main level then includes that move. Annealing, which wasn't done, would let an ionised one find lower sites and the glass close up further about it, and so raise its levels. Where no other start held two electrons, some moved metals or an O by 1 to 3 Å to make room for them, and how fast such a form arises is unknown. A hop moves an O or H by over 1.5 Å to another site, or changes what an H is bonded to. It keeps any trapped electrons at every minimum and saddle on its way, and in r²SCAN has a barrier back of at least 0.15 eV. Its barrier is r²SCAN's highest saddle over the start, with no zero-point energy or correction for images. Where it has several, those within 0.1 eV of that one were tested too, and some lower ones, as where its prefactor is large. Its rate adds the waiting time over any of them that lengthens the wait by a quarter or more in some method. An untested one may still be the slowest. A rate is along that one way, and counts no time in any minimum but the start. A hop's end may fall further. A single hop may be undone, so these aren't the activation energies of diffusion. Climbing-image nudged elastic bands (NEBs) ran towards the likeliest neighbouring minima. A saddle was sought at each hump, and any that converged was relaxed down both sides, until saddles, or NEBs with no hump, joined the two ends, or a few rounds had run. The lowest hops found are given, with each sort of end in turn. Rates are from harmonic transition-state theory with quantum modes and no thermal expansion, times Skodje and Truhlar's tunnelling factor for a parabolic barrier. A prefactor is one saddle's rate divided by exp(−barrier/kT), so it includes the zero-point energy, which the barrier leaves out. Every method's rate has r²SCAN's prefactor, in which any other mode within 15 cm⁻¹ of zero counts as 15. The modes are the whole cell's, at the lower cutoff. Structures and charges are r²SCAN's. A metal counts as bonded to O and to H within 2.65 and 2.45 Å for In and 2.15 and 1.95 Å for Si. A bond to O is broken or made if it passes that by 0.15 Å on both sides. Coordinates are in Å from the O, the vacant site, the H or the middle of two H.", "film's_making": "The film is modelled by 6 cubic and periodic cells of 152 atoms, with no surface and no hydrogen of their own. They're fully oxidised (In at +3, Si at +4), so no cation dopes them, and they have no carriers. A learned potential cooled each from a melt, at 30 K/ps from 1,900 to 700 K, at no pressure. Its cations began mixed at random, and cells so small can't show whether they would separate. 1 more of this film's cells was dropped for beginning to crystallise. r²SCAN relaxed the cells to zero pressure, though a cube keeps a shear stress, mostly of 1 to 2 GPa, and aged them: it put a vacancy (neutral, and +2) or a proton at each O, or a hydride beside each metal atom, relaxed, undid that and relaxed again, and kept forms that were over 0.04 eV lower with no O–O or metal–metal bond. A wider search can still find lower ones. A sputtered or ALD film isn't made so, and its structure may differ.", "known_errors": "A random sample of defects was repeated, across some tens of amorphous oxides of In or Sn with various other cations. At the same structures, 55 r²SCAN barriers differed in VASP by 0.04 eV (root mean square; 5% of their mean). Against the RPA at the same structures, 227 barriers differed by 14% of their mean in r²SCAN, 8% in HSE06, 7% in DD-PBE0 and 18% in HISS (root mean squares). On average r²SCAN's were 7% lower, and HISS's 7% higher. The following tests are of the same methods in amorphous In–Ga–Zn oxides, and not in this film. At 34 sites r²SCAN's search was repeated with twice the effort and another seed. Of their 50 lowest barriers, 37 stayed within 0.05 eV. The rest moved by a median of 24%, and three several-fold, mostly as the defect began in another form. At the full cutoff and with opposite finite differences, 12 hops' r²SCAN prefactors moved by 0.08 of a decade (root mean square; 20%), but the harmonic approximation itself wasn't tested. Converged again in cells eight times as large, in r²SCAN at the lower cutoff, 61 barriers moved by 0.10 eV (root mean square; 12% of their mean), and most where the defect rearranges the film widely. Nine more had saddles whose filled level lay over r²SCAN's conduction edge or within 0.3 eV of it, and at least four of those ionised. Even with their electrons kept at the defect, the nine fell by 25% on average (17% in HSE06 at those structures), and two by over 75%. ", "lab_check": "Nothing that this method gives for defects in this film has been checked against measurements. Against six measured amorphous oxides with Sn or Mg, HSE06's gaps were on average 31% too narrow, and HISS's and DD-PBE0's 12 and 15% off (root mean squares). What follows is of the same method in oxides of In, Ga and Zn alone. We found no measured barrier or rate that is known to be this defect's, so these values are unchecked. Models of films' anneals and transistors' drift that were built on like calculations have missed their tests against measurements.", "cell": {"atoms": "In56 Si4 O92", "side_Å": 12.57, "film's_density_g/cm³": 6.66}, "site": "cell 3, site 74 (In4), an O that was chosen at random, apart from its cell's others", "charges": [{"charge": "+2", "start": {"vacant_O_site_in_the_perfect_film,_which_isn't_the_chosen_one": {"its_metals_(and_how_many_O_each_has)": "In at 2.12 Å (6 O), In at 2.12 Å (6 O), In at 2.13 Å (6 O), In at 2.55 Å (7 O)", "Bader_charge_e": -1.28, "electron's_potential_energy_over_the_mean_at_O_eV": 0.2}}, "search": "21 relaxations at neighbouring places, 34 NEBs and 36 saddles", "hops": [{"hop": "the vacancy moves", "saddles_on_the_way": 3, "at_the_highest": "a rearrangement on the way", "film's_change": {"furthest_move": "O by 2.07 Å", "move_over_0.5_Å": "11 O and 3 In", "bonds_broken": "9 In–O", "bonds_made": "9 In–O"}, "saddle": {"its_unstable_mode_moves_most": "O", "moving_O's_metals": "In at 2.04 Å (6 O), In at 2.06 Å (5 O), In at 2.13 Å (6 O)", "atoms_within_3.5_Å_of_the_moving_O_xyz": "O 0.00 0.00 0.00; In -0.05 -0.49 1.98; In 1.42 -1.00 -1.10; In -0.88 1.24 -1.49; O 0.11 -0.30 -2.63; O 0.97 -2.29 1.36; O -1.87 -1.72 1.48; O 0.63 2.60 -1.24; O -2.71 -0.03 -1.37; O -1.36 1.07 2.55; In -2.45 -2.06 -0.51; O 1.54 0.67 2.80; O 3.04 -1.25 0.21; O -2.20 2.60 -0.51; In 2.57 2.13 -1.05", "imaginary_wavenumber_cm⁻¹": 70}, "end": {"metals_about_the_emptied_site": "In4"}, "end_over_the_start_eV": {"r²SCAN": 0.27, "HSE06": 0.12, "DD-PBE0": 0.12, "HISS": -0.04, "HSE06, relaxed": 0.13}, "barrier_eV": {"r²SCAN": 0.5, "HSE06": 0.3, "DD-PBE0": 0.3, "HISS": 0.09, "HSE06, relaxed": 0.31}, "barrier's_range_across_methods": {"eV": 0.4, "percent_of_their_mean": 134}, "zero-point_change_eV": 0.07, "other_saddles_that_slow_it": [{"over_r²SCAN's_highest_eV": {"r²SCAN": -0.06, "HSE06": 0.03, "DD-PBE0": 0.03, "HISS": 0.12}, "imaginary_wavenumber_cm⁻¹": 61, "zero-point_change_eV": 0.04, "prefactor_THz": {"100 °C": 0.98, "250 °C": 1.2, "400 °C": 1.4}}], "rates": {"100 °C": {"prefactor_THz": 0.1, "log10_of_the_rate_per_second": {"r²SCAN": 4.3, "HSE06": 6.9, "DD-PBE0": 6.9, "HISS": 9.0, "HSE06, relaxed": 6.7}, "range_in_decades": 4.7}, "250 °C": {"prefactor_THz": 0.14, "log10_of_the_rate_per_second": {"r²SCAN": 6.4, "HSE06": 8.2, "DD-PBE0": 8.2, "HISS": 9.8, "HSE06, relaxed": 8.0}, "range_in_decades": 3.5}, "400 °C": {"prefactor_THz": 0.17, "log10_of_the_rate_per_second": {"r²SCAN": 7.5, "HSE06": 8.9, "DD-PBE0": 8.9, "HISS": 10.2, "HSE06, relaxed": 8.8}, "range_in_decades": 2.7}}, "notes": ["Its rates count the other saddle given too, while the barrier and the prefactor beside them are those of r²SCAN's highest alone. A height over it is from single points at both saddles, as the search left them, with spin tested only at a narrow gap. Relaxed HSE06 takes HSE06's."]}, {"hop": "the vacancy moves", "saddles_on_the_way": 1, "film's_change": {"furthest_move": "O by 2.26 Å", "move_over_0.5_Å": "9 O", "bonds_broken": "6 In–O", "bonds_made": "6 In–O"}, "saddle": {"its_unstable_mode_moves_most": "O", "moving_O's_metals": "In at 1.98 Å (5 O), In at 2.07 Å (6 O), In at 2.61 Å (6 O)", "atoms_within_3.5_Å_of_the_moving_O_xyz": "O 0.00 0.00 0.00; In -1.42 -0.48 1.28; In 1.08 -0.32 -1.74; O 1.46 1.84 -1.02; In -1.58 1.39 -1.55; In 2.45 0.88 0.62; O -1.57 2.17 0.37; O -0.55 -2.51 1.47; O 2.78 -0.89 -0.53; O -0.55 0.23 -2.97; O 0.64 -2.49 -1.70; O -2.92 -0.30 -1.42; In 0.30 3.24 0.19; O -0.68 0.15 3.21; O 1.99 -0.34 2.67; O 1.63 2.48 1.74", "imaginary_wavenumber_cm⁻¹": 128}, "end": {"metals_about_the_emptied_site": "In4"}, "end_over_the_start_eV": {"r²SCAN": 0.22, "HSE06": 0.42, "DD-PBE0": 0.42, "HISS": 0.65, "HSE06, relaxed": 0.43}, "barrier_eV": {"r²SCAN": 0.97, "HSE06": 1.02, "DD-PBE0": 1.02, "HISS": 1.1, "HSE06, relaxed": 1.03}, "barrier's_range_across_methods": {"eV": 0.14, "percent_of_their_mean": 13}, "zero-point_change_eV": -0.04, "rates": {"100 °C": {"prefactor_THz": 47.0, "log10_of_the_rate_per_second": {"r²SCAN": 0.6, "HSE06": -0.1, "DD-PBE0": -0.1, "HISS": -1.2, "HSE06, relaxed": -0.3}, "range_in_decades": 1.8}, "250 °C": {"prefactor_THz": 43.0, "log10_of_the_rate_per_second": {"r²SCAN": 4.3, "HSE06": 3.8, "DD-PBE0": 3.8, "HISS": 3.0, "HSE06, relaxed": 3.7}, "range_in_decades": 1.3}, "400 °C": {"prefactor_THz": 41.0, "log10_of_the_rate_per_second": {"r²SCAN": 6.4, "HSE06": 6.0, "DD-PBE0": 6.0, "HISS": 5.3, "HSE06, relaxed": 5.9}, "range_in_decades": 1.0}}}, {"hop": "the vacancy moves", "saddles_on_the_way": 2, "film's_change": {"furthest_move": "O by 1.64 Å", "move_over_0.5_Å": "6 O, 1 Si and 1 In", "bonds_broken": "5 In–O and 1 Si–O", "bonds_made": "7 In–O and 1 Si–O"}, "saddle": {"its_unstable_mode_moves_most": "O", "moving_O's_metals": "In at 2.01 Å (5 O), In at 2.07 Å (6 O)", "atoms_within_3.5_Å_of_the_moving_O_xyz": "O 0.00 0.00 0.00; In -1.27 -1.40 -0.68; In 1.22 0.81 1.47; O 1.84 2.00 -0.35; In 2.40 0.29 -1.47; O 2.28 -1.13 1.26; In 0.22 2.62 -1.72; O -0.10 2.28 2.22; O -1.73 1.75 -2.04; O 1.01 0.98 -2.90; O -1.10 -1.40 -2.80; O 2.09 -1.77 -1.97; O -0.29 -3.34 -0.64; O -3.29 -0.58 -0.82; In 1.81 -2.96 -0.07", "imaginary_wavenumber_cm⁻¹": 83}, "end": {"metals_about_the_emptied_site": "In2Si"}, "end_over_the_start_eV": {"r²SCAN": 0.81, "HSE06": 0.98, "DD-PBE0": 0.98, "HISS": 1.14, "HSE06, relaxed": 0.96}, "barrier_eV": {"r²SCAN": 1.03, "HSE06": 1.08, "DD-PBE0": 1.08, "HISS": 1.17, "HSE06, relaxed": 1.05}, "barrier's_range_across_methods": {"eV": 0.14, "percent_of_their_mean": 13}, "zero-point_change_eV": -0.02, "rates": {"100 °C": {"prefactor_THz": 51.0, "log10_of_the_rate_per_second": {"r²SCAN": -0.2, "HSE06": -0.9, "DD-PBE0": -0.9, "HISS": -2.1, "HSE06, relaxed": -0.5}, "range_in_decades": 1.9}, "250 °C": {"prefactor_THz": 51.0, "log10_of_the_rate_per_second": {"r²SCAN": 3.8, "HSE06": 3.3, "DD-PBE0": 3.3, "HISS": 2.5, "HSE06, relaxed": 3.6}, "range_in_decades": 1.3}, "400 °C": {"prefactor_THz": 51.0, "log10_of_the_rate_per_second": {"r²SCAN": 6.0, "HSE06": 5.6, "DD-PBE0": 5.6, "HISS": 5.0, "HSE06, relaxed": 5.8}, "range_in_decades": 1.0}}, "notes": ["In HISS there is little or no barrier back, so the end wouldn't last."]}]}], "note_on_the_runs": "A run of rough relaxations has up to four, with the time of all and the steps of the longest.", "run_times": ["rough r²SCAN relaxations of a search, in our DFT code, 7 runs (151 atoms): 313 to 1,610 s each on 4 vCPUs (AMD EPYC, Intel Xeon).", "rough r²SCAN bands, with their saddles and descents, in our DFT code, 34 runs (151 atoms): 161 to 4,178 s each on 4 vCPUs (AMD EPYC, Intel Xeon).", "r²SCAN saddle search and single point, in our DFT code, 3 runs (151 atoms): 168 to 703 s each on 8 vCPUs (AMD EPYC, Intel Xeon).", "single points in HSE06, DD-PBE0, HISS, with the search for lower states, in our DFT code, 6 runs (151 atoms): 534 to 1,868 s each on 16 vCPUs (AMD EPYC, Intel Xeon).", "HSE06 saddle search and single point, in our DFT code, 3 runs (151 atoms): 982 to 1,203 s each on 16 vCPUs (AMD EPYC, Intel Xeon).", "r²SCAN relaxation and single point, in our DFT code, 3 runs (151 atoms): 161 to 165 s each on 8 vCPUs (AMD EPYC).", "HSE06 relaxation and single point, in our DFT code, 3 runs (151 atoms): 306 to 1,068 s each on 16 vCPUs (AMD EPYC).", "the whole cell's rough r²SCAN force constants, by finite differences, in our DFT code, 6 runs (151 atoms): 128 to 169 s each on one H100.", "single points in r²SCAN, HSE06, DD-PBE0, HISS, with the search for lower states, in our DFT code, 3 runs (151 atoms): 43 to 45 s each on one H100."]}